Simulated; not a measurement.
{"material": "P-3m1 ZrS₂(0001) on C2/c ZnSiO₃(110)", "family": "junctions of semiconductors and insulators", "design": {"substrate": "ZnSiO3", "film": "ZrS2", "fit": 1}, "method": "One abrupt interface between two stoichiometric slabs in vacuum, at 0 K, with the film strained to the substrate. Indices are on the axes of each space group's standard setting. Each crystal was relaxed beforehand in r²SCAN+rVV10 in VASP. The learned potential PET-MAD ranked its faces and endings, and with D3 chose the arrangement, and but for magnetic metals and some other magnets set the film's thinning and inner displacements and each slab's far face, which DFT holds as they are. r²SCAN+rVV10 in our DFT code (PAW, 480 eV, dipole correction) relaxed up to 6 Å on each side of the interface, and the same atoms of each slab alone, for up to three pairs of endings. The values are those of the pair with the highest work of separation less the cost of its two cuts, which is the potential's less what the bare slabs gain in DFT. Band edges are those of the unstrained bulk crystals in HSE06, plus any spin–orbit shift from r²SCAN in VASP, lined up by the atoms' potentials in each slab's middle, and followed to the interface along any field there.", "check_against_measurements": {"summary": "The valence offsets were compared with published measurements on 103 pairs, whatever face was measured, and the conduction offsets on 40, many of them derived from measured gaps. They were 0.91 and 0.93 eV off (root mean square). Half of the valence offsets were within 0.38 eV, but 19 missed by over 1 eV, and the worst by 3.9 eV. Sorted afterwards, those with a face that is said to be made neutral by a partly filled plane, or with a warning of a field, did no better than predicting no change, and those with a gap of over 6 eV were about 1.2 eV off. The work and the dipole are unchecked. About a fifth of the library was added after this comparison: most of its magnets, ordered alloys and semimetals, every crystal of over 24 atoms, and those with Pr, Nd or a noble gas.", "properties": {"valence offset": {"bar": "missed, with a mean error in a change of 0.92 eV, against a bar of 0.35 and 1.76 for predicting no change", "least_change_taken_as_resolved": "0.95 eV"}, "conduction offset": {"bar": "missed, with a mean error in a change of 0.70 eV, against a bar of 0.35 and 1.42 for predicting no change", "least_change_taken_as_resolved": "0.95 eV"}}}, "warnings": ["Nothing tests how far the two crystals would react in time, or whether this interface could be grown. Other faces, endings or oxygen contents can give very different values."], "substrate": {"formula": "ZnSiO3", "space_group": "C2/c", "lattice_lengths_A": [9.714, 9.108, 5.284], "face": "(110)", "cells_in_the_ending": 1, "outer_planes_before_relaxing": "O, ZnO at 0.5 Å, ZnSiO at 1.2 Å, O at 1.9 Å", "on_the_relaxed_bare_face": "each element's outermost atom lies at a depth of 0.0 Å for O, 0.6 Å for Zn and 1.0 Å for Si", "hse06_gap_eV": 5.55, "r2scan_rvv10_gap_without_spin_orbit_coupling_eV": 4.15, "spin_orbit_coupling_included": true, "bare_ionisation_energy_eV": 9.29, "bare_electron_affinity_eV": 3.74}, "film": {"formula": "ZrS2", "space_group": "P-3m1", "lattice_lengths_A": [3.678, 3.678, 5.856], "face": "(0001)", "cells_in_the_ending": 1, "outer_planes_before_relaxing": "S, Zr at 1.4 Å, S at 2.9 Å", "on_the_relaxed_bare_face": "each element's outermost atom lies at a depth of 0.0 Å for S and 1.5 Å for Zr", "note": "The lattice lengths are the unstrained crystal's, and the bare levels the strained film's.", "hse06_gap_eV": 1.67, "r2scan_rvv10_gap_without_spin_orbit_coupling_eV": 1.17, "spin_orbit_coupling_included": true, "bare_ionisation_energy_eV": 6.78, "bare_electron_affinity_eV": 5.1}, "fit": "6 cells of ZrS₂(0001) on 2 of ZnSiO₃(110), with [11-20] along [1-12], in 67.9 Å² and 192 atoms; the film is strained by +0.9% and −4.2% in the plane and +1.8% along its normal", "values": {"valence_offset_eV": 2.32, "conduction_offset_eV": -1.56, "work_of_separation_J_per_m2": 0.48, "shortest_distance_across_A": 2.1, "interface_dipole_eV": -0.2, "alignment": "straddling (type I), with the lower conduction edge in ZrS₂ and the higher valence edge in ZrS₂"}, "standard_errors": {}, "definitions": {"valence_offset_eV": "The film's valence edge less the substrate's.", "conduction_offset_eV": "The film's conduction edge less the substrate's.", "work_of_separation_J_per_m2": "The energy to part the interface into two relaxed slabs, with the film still strained.", "shortest_distance_across_A": "The shortest distance between an atom of the substrate and one of the film.", "interface_dipole_eV": "How far joining raises the film's levels against the substrate's, from where a common vacuum level puts them."}, "search": ["the learned potential PET-MAD, with D3's dispersion, relaxed 32 placings, and has a work of separation of 0.49 J/m² for this one", "ZnSiO₃ ends, before relaxing and in one cell of its face, in O, ZnO at 0.5 Å, ZnSiO at 1.2 Å, O at 1.9 Å", "ZrS₂ ends, before relaxing and in one cell of its face, in S, Zr at 1.4 Å, S at 2.9 Å"], "other_endings": [], "bonding": "shortest distance across 2.10 Å (Zr–O, the film's atom first); contacts within 1.17 times their covalent radii and 0.7 Å of both atoms' shortest: Zr–O 1.5 per nm² at 2.10 Å, S–Zn 2.9 per nm² at 2.31–2.50 Å", "structure": {"cell_A": [[3.541, 6.426, 0.0], [-7.027, 6.426, 0.0], [0.0, 0.0, 56.0]], "symbols": "O Zn O O Si Zn O O O Si Si O O O Zn Si O O Zn O O Zn O O Si Zn O O O Si Si O O O Zn Si O O Zn O O Zn O O Si Zn O O O Si Si O O O Zn Si O O Zn O O Zn O O Si Zn O O O Si Si O O O Zn Si O O Zn O O Zn O O Si Zn O O O Si Si O O O Zn Si O O Zn O O Zn O O Si Zn O O O Si Si O O O Zn Si O O Zn O S Zr S S Zr S S Zr S S Zr S S Zr S S Zr S S Zr S S Zr S S Zr S S Zr S S Zr S S Zr S S Zr S S Zr S S Zr S S Zr S S Zr S S Zr S S Zr S S Zr S S Zr S S Zr S S Zr S S Zr S", "substrate_atoms": 120, "positions_from_the_learned_potential_A": [[0.34, 5.27, 7.35], [-5.6, 6.94, 7.99], [0.41, 2.44, 7.85], [3.28, 6.35, 8.77], [0.43, 4.02, 8.32], [-2.74, 8.15, 9.02], [1.71, 4.19, 9.34], [-4.49, 7.51, 9.55], [-0.94, 3.98, 9.32], [-3.94, 11.44, 9.63], [-4.94, 7.82, 11.07], [0.55, 2.02, 11.05], [-4.05, 11.81, 11.21], [-3.81, 8.9, 11.59], [1.37, 4.83, 12.05], [-0.55, 2.44, 12.21], [-4.92, 6.61, 12.16], [-0.18, 3.92, 12.71], [-1.27, 5.7, 12.92], [-2.24, 7.7, 13.34], [2.35, 5.03, 13.84], [-3.91, 7.04, 14.25], [-4.99, 8.81, 14.46], [-0.29, 6.12, 14.92], [-4.68, 10.3, 14.99], [0.48, 1.47, 15.11], [-3.21, 10.32, 15.71], [-2.83, 7.26, 16.03], [1.17, 4.26, 16.07], [-0.3, 4.98, 16.08], [-3.14, 7.79, 17.52], [-4.6, 8.5, 17.53], [-0.61, 5.51, 17.57], [-0.22, 2.44, 17.89], [-3.91, 11.3, 18.49], [1.25, 2.46, 18.61], [-3.14, 6.64, 18.67], [1.56, 3.95, 19.14], [0.48, 5.73, 19.34], [-5.78, 7.73, 19.76], [-1.19, 5.06, 20.26], [-2.16, 7.07, 20.68], [-3.28, 8.84, 20.87], [1.47, 6.16, 21.42], [-2.93, 10.32, 21.4], [-4.82, 7.93, 21.56], [0.28, 3.92, 22.13], [-6.41, 7.32, 22.43], [-4.07, 10.73, 22.51], [1.47, 4.98, 22.53], [0.31, 1.33, 23.96], [-2.84, 8.52, 23.88], [1.09, 5.38, 24.07], [-5.52, 8.8, 24.35], [-0.63, 4.77, 24.61], [-4.02, 8.74, 25.04], [-6.83, 6.48, 24.94], [-3.72, 10.27, 25.54], [2.18, 5.63, 25.71], [-3.97, 7.51, 26.03], [-4.95, 5.27, 7.35], [-0.32, 6.94, 7.99], [-1.33, 8.87, 7.85], [-2.0, 6.35, 8.77], [-1.31, 10.44, 8.32], [-0.99, 1.72, 9.02], [-3.57, 4.19, 9.34], [0.79, 7.51, 9.55], [-2.69, 10.4, 9.32], [-2.2, 5.01, 9.63], [0.34, 7.82, 11.07], [-1.19, 8.44, 11.05], [-2.31, 5.38, 11.21], [-2.07, 2.47, 11.59], [-3.91, 4.83, 12.05], [-2.3, 8.87, 12.21], [0.37, 6.61, 12.16], [-1.93, 10.35, 12.71], [-3.01, 12.12, 12.92], [-0.5, 1.28, 13.34], [-2.93, 5.03, 13.84], [1.38, 7.04, 14.25], [0.29, 8.81, 14.46], [-5.57, 6.12, 14.92], [-2.94, 3.88, 14.99], [-1.27, 7.89, 15.11], [-1.47, 3.9, 15.71], [2.46, 7.26, 16.03], [-4.11, 4.26, 16.07], [-2.04, 11.4, 16.08], [-1.39, 1.36, 17.52], [0.68, 8.5, 17.53], [-5.89, 5.51, 17.57], [-1.96, 8.87, 17.89], [-2.16, 4.87, 18.49], [-0.49, 8.89, 18.61], [2.14, 6.64, 18.67], [-3.72, 3.95, 19.14], [-4.81, 5.73, 19.34], [-0.5, 7.73, 19.76], [-2.93, 11.49, 20.26], [-0.42, 0.64, 20.68], [-1.5, 2.43, 20.87], [-3.82, 6.16, 21.42], [-1.18, 3.91, 21.41], [0.5, 7.95, 21.52], [-1.44, 10.31, 22.07], [-1.05, 7.33, 22.37], [-2.33, 4.3, 22.52], [-3.83, 4.96, 22.53], [-1.39, 7.77, 23.89], [-1.13, 2.1, 24.06], [-4.21, 5.35, 24.05], [-0.22, 8.79, 24.4], [-2.3, 11.21, 24.76], [-2.32, 2.44, 25.17], [-1.45, 6.5, 24.85], [-2.05, 3.99, 25.57], [-3.07, 5.87, 25.72], [1.32, 7.79, 26.38], [3.15, 6.69, 48.65], [-5.66, 7.78, 47.18], [-0.39, 2.46, 45.72], [3.14, 6.75, 42.81], [-5.66, 7.84, 41.34], [-0.39, 2.5, 39.87], [3.14, 6.75, 36.85], [-5.66, 7.84, 35.38], [-0.39, 2.5, 33.9], [2.89, 6.96, 30.76], [-5.7, 7.91, 29.62], [-0.12, 2.7, 27.89], [-2.15, 3.48, 48.65], [-0.39, 4.57, 47.18], [-2.14, 5.67, 45.72], [-2.15, 3.54, 42.81], [-0.38, 4.63, 41.34], [-2.15, 5.72, 39.87], [-2.15, 3.54, 36.85], [-0.38, 4.63, 35.38], [-2.15, 5.72, 33.9], [-2.17, 3.38, 30.65], [-0.45, 4.67, 29.49], [-2.21, 5.86, 28.06], [-3.9, 6.69, 48.65], [-2.14, 7.78, 47.18], [-3.9, 8.88, 45.72], [-3.9, 6.75, 42.81], [-2.14, 7.84, 41.34], [-3.9, 8.93, 39.87], [-3.9, 6.75, 36.85], [-2.14, 7.84, 35.38], [-3.9, 8.93, 33.9], [-3.89, 6.82, 31.05], [-2.16, 7.96, 29.6], [-3.92, 9.06, 28.27], [1.38, 3.48, 48.65], [-3.89, 10.99, 47.18], [1.38, 5.67, 45.72], [1.37, 3.54, 42.81], [-3.89, 11.06, 41.34], [1.38, 5.72, 39.87], [1.37, 3.54, 36.85], [-3.89, 11.06, 35.38], [1.38, 5.72, 33.9], [1.26, 3.65, 31.05], [-3.88, 11.13, 29.74], [1.44, 5.46, 27.89], [-0.38, 6.69, 48.65], [1.38, 7.78, 47.18], [-0.37, 8.88, 45.72], [-0.38, 6.75, 42.81], [1.39, 7.84, 41.34], [-0.37, 8.93, 39.87], [-0.38, 6.75, 36.85], [1.39, 7.84, 35.38], [-0.37, 8.93, 33.9], [-0.14, 6.9, 30.59], [1.34, 7.92, 28.51], [-0.7, 9.23, 27.9], [-2.13, 9.9, 48.65], [-3.91, 4.57, 47.18], [-5.67, 5.67, 45.72], [-2.13, 9.96, 42.81], [-3.91, 4.63, 41.34], [-5.67, 5.72, 39.87], [-2.13, 9.96, 36.85], [-3.91, 4.63, 35.38], [-5.67, 5.72, 33.9], [-2.08, 10.05, 31.1], [-3.93, 4.73, 29.56], [-5.72, 5.81, 28.13]], "relaxed_positions_A": [[0.34, 5.27, 7.35], [-5.6, 6.94, 7.99], [0.41, 2.44, 7.85], [3.28, 6.35, 8.77], [0.43, 4.02, 8.32], [-2.74, 8.15, 9.02], [1.71, 4.19, 9.34], [-4.49, 7.51, 9.55], [-0.94, 3.98, 9.32], [-3.94, 11.44, 9.63], [-4.94, 7.82, 11.07], [0.55, 2.02, 11.05], [-4.05, 11.81, 11.21], [-3.81, 8.9, 11.59], [1.37, 4.83, 12.05], [-0.55, 2.44, 12.21], [-4.92, 6.61, 12.16], [-0.18, 3.92, 12.71], [-1.27, 5.7, 12.92], [-2.24, 7.7, 13.34], [2.35, 5.03, 13.84], [-3.91, 7.04, 14.25], [-4.99, 8.81, 14.46], [-0.29, 6.12, 14.92], [-4.68, 10.3, 14.99], [0.48, 1.47, 15.11], [-3.21, 10.32, 15.71], [-2.83, 7.26, 16.03], [1.17, 4.26, 16.07], [-0.3, 4.98, 16.08], [-3.14, 7.79, 17.52], [-4.6, 8.5, 17.53], [-0.61, 5.51, 17.57], [-0.22, 2.44, 17.89], [-3.91, 11.3, 18.49], [1.25, 2.46, 18.61], [-3.14, 6.64, 18.67], [1.56, 3.95, 19.14], [0.48, 5.73, 19.34], [-5.78, 7.73, 19.76], [-1.19, 5.06, 20.26], [-2.16, 7.07, 20.68], [-3.28, 8.84, 20.86], [1.47, 6.16, 21.41], [-2.93, 10.31, 21.4], [-4.82, 7.92, 21.56], [0.29, 3.91, 22.12], [-6.41, 7.33, 22.43], [-4.07, 10.72, 22.51], [1.47, 4.97, 22.53], [0.3, 1.33, 23.96], [-2.87, 8.51, 23.86], [1.09, 5.38, 24.06], [-5.54, 8.81, 24.36], [-0.63, 4.79, 24.6], [-4.03, 8.73, 25.03], [-6.83, 6.48, 24.94], [-3.71, 10.26, 25.53], [2.19, 5.59, 25.71], [-3.99, 7.5, 26.02], [-4.95, 5.27, 7.35], [-0.32, 6.94, 7.99], [-1.33, 8.87, 7.85], [-2.0, 6.35, 8.77], [-1.31, 10.44, 8.32], [-0.99, 1.72, 9.02], [-3.57, 4.19, 9.34], [0.79, 7.51, 9.55], [-2.69, 10.4, 9.32], [-2.2, 5.01, 9.63], [0.34, 7.82, 11.07], [-1.19, 8.44, 11.05], [-2.31, 5.38, 11.21], [-2.07, 2.47, 11.59], [-3.91, 4.83, 12.05], [-2.3, 8.87, 12.21], [0.37, 6.61, 12.16], [-1.93, 10.35, 12.71], [-3.01, 12.12, 12.92], [-0.5, 1.28, 13.34], [-2.93, 5.03, 13.84], [1.38, 7.04, 14.25], [0.29, 8.81, 14.46], [-5.57, 6.12, 14.92], [-2.94, 3.88, 14.99], [-1.27, 7.89, 15.11], [-1.47, 3.9, 15.71], [2.46, 7.26, 16.03], [-4.11, 4.26, 16.07], [-2.04, 11.4, 16.08], [-1.39, 1.36, 17.52], [0.68, 8.5, 17.53], [-5.89, 5.51, 17.57], [-1.96, 8.87, 17.89], [-2.16, 4.87, 18.49], [-0.49, 8.89, 18.61], [2.14, 6.64, 18.67], [-3.72, 3.95, 19.14], [-4.81, 5.73, 19.34], [-0.5, 7.73, 19.76], [-2.93, 11.49, 20.26], [-0.42, 0.64, 20.68], [-1.5, 2.42, 20.87], [-3.82, 6.16, 21.42], [-1.18, 3.91, 21.4], [0.5, 7.95, 21.51], [-1.43, 10.31, 22.06], [-1.05, 7.33, 22.37], [-2.33, 4.3, 22.52], [-3.83, 4.96, 22.52], [-1.4, 7.78, 23.89], [-1.15, 2.09, 24.05], [-4.21, 5.35, 24.05], [-0.23, 8.81, 24.4], [-2.31, 11.22, 24.74], [-2.33, 2.45, 25.15], [-1.44, 6.51, 24.86], [-2.06, 4.0, 25.56], [-3.07, 5.87, 25.72], [1.3, 7.81, 26.38], [3.14, 6.7, 48.69], [-5.67, 7.79, 47.22], [-0.4, 2.47, 45.75], [3.13, 6.76, 42.85], [-5.67, 7.85, 41.38], [-0.4, 2.51, 39.9], [3.13, 6.76, 36.88], [-5.67, 7.85, 35.41], [-0.4, 2.51, 33.94], [2.92, 6.95, 30.81], [-5.71, 7.92, 29.64], [-0.12, 2.7, 27.89], [-2.16, 3.49, 48.69], [-0.39, 4.58, 47.22], [-2.15, 5.68, 45.75], [-2.16, 3.55, 42.85], [-0.39, 4.64, 41.38], [-2.15, 5.73, 39.9], [-2.16, 3.55, 36.88], [-0.39, 4.64, 35.41], [-2.15, 5.73, 33.94], [-2.17, 3.39, 30.65], [-0.44, 4.67, 29.51], [-2.21, 5.87, 28.06], [-3.91, 6.7, 48.69], [-2.15, 7.79, 47.22], [-3.91, 8.89, 45.75], [-3.91, 6.76, 42.85], [-2.14, 7.85, 41.38], [-3.91, 8.94, 39.9], [-3.91, 6.76, 36.88], [-2.14, 7.85, 35.41], [-3.91, 8.94, 33.94], [-3.9, 6.82, 31.07], [-2.16, 7.98, 29.63], [-3.92, 9.06, 28.29], [1.37, 3.49, 48.69], [-3.9, 11.0, 47.22], [1.37, 5.68, 45.75], [1.36, 3.55, 42.85], [-3.9, 11.07, 41.38], [1.37, 5.73, 39.9], [1.36, 3.55, 36.88], [-3.9, 11.07, 35.41], [1.37, 5.73, 33.94], [1.26, 3.66, 31.07], [-3.88, 11.15, 29.74], [1.44, 5.46, 27.89], [-0.38, 6.7, 48.69], [1.38, 7.79, 47.22], [-0.38, 8.89, 45.75], [-0.39, 6.76, 42.85], [1.38, 7.85, 41.38], [-0.38, 8.94, 39.9], [-0.39, 6.76, 36.88], [1.38, 7.85, 35.41], [-0.38, 8.94, 33.94], [-0.14, 6.9, 30.59], [1.32, 7.94, 28.48], [-0.72, 9.25, 27.89], [-2.14, 9.91, 48.69], [-3.92, 4.58, 47.22], [-5.68, 5.68, 45.75], [-2.14, 9.97, 42.85], [-3.92, 4.64, 41.38], [-5.68, 5.73, 39.9], [-2.14, 9.97, 36.88], [-3.92, 4.64, 35.41], [-5.68, 5.73, 33.94], [-2.09, 10.06, 31.12], [-3.93, 4.74, 29.56], [-5.73, 5.83, 28.13]], "largest_force_eV_per_A": 0.024}, "run_times": ["structure search with the learned potential PET-MAD and D3 (192 atoms): 546 s on 16 vCPUs (AMD EPYC).", "r²SCAN+rVV10 potentials and edges of a bulk crystal in our DFT code, 2 runs (3 to 20 atoms): 7 to 11 s each on 16 vCPUs (AMD EPYC, Intel Xeon).", "HSE06 band edges of a bulk crystal in our DFT code, 2 runs (3 to 20 atoms): 8 to 13 s each on 16 vCPUs (AMD EPYC).", "r²SCAN+rVV10 relaxation of a slab in our DFT code, 3 runs (72 to 192 atoms): 55 to 399 s each on 16 vCPUs (Intel Xeon).", "r²SCAN+rVV10 single point of a slab in our DFT code, 3 runs (72 to 192 atoms): 49 to 265 s each on 16 vCPUs (Intel Xeon)."]}